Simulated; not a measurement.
{"material": "P-3m1 GeSb₄Te₇(0001) on P4/nmm BiOF(001)", "family": "junctions of semiconductors and insulators", "design": {"substrate": "BiOF", "film": "GeSb4Te7", "fit": 1}, "method": "Our DFT code. r²SCAN+rVV10 with PAW at 480 eV and a dipole correction, on two stoichiometric slabs that meet at one interface, in vacuum. A metal's slab is about 12 Å thick, and another's about 18 to 22 Å, or less in the densest crystals. The learned potential PET-MAD, with D3, thins the strained film, relaxes each slab's far face, and searches the placings of a few stored endings. It moves a magnetic metal, and some other magnets, only as a whole, and those thin as a usual metal does. For up to three pairs of endings, DFT then relaxes up to 6 Å on each side of the interface, with the rest of the film rigid, and the same atoms of each slab alone. The values are those of the pair with the highest work of separation less the cost of its two cuts, which is the potential's less what the bare slabs gain in DFT. Band edges are the unstrained bulk crystals' in HSE06, plus spin–orbit shifts from r²SCAN in VASP where an element is as heavy as Cu (in a magnet, only with Se, Br, Te or I). They are lined up by the atoms' potentials in each slab's middle, and followed to the interface along any field there. Where a metal's carriers enter r²SCAN's own bands, they are read just behind the relaxed atoms. The crystals were relaxed once beforehand in VASP's r²SCAN+rVV10, and PET-MAD ranked their faces.", "check_against_measurements": {"summary": "The valence offsets were compared with published measurements on 103 pairs, whatever face was measured, and the conduction offsets on 40, many of them derived from measured gaps. They were 0.91 and 0.93 eV off (root mean square). Half of the valence offsets were within 0.38 eV, but 19 missed by over 1 eV, and the worst by 3.9 eV. Sorted afterwards, those with a face that is said to be made neutral by a partly filled plane, or with a warning of a field, did no better than predicting no change, and those with a gap of over 6 eV were about 1.2 eV off. The work and the dipole are unchecked. About a fifth of the library was added after this comparison: most of its magnets, ordered alloys and semimetals, every crystal of over 24 atoms, and those with Pr, Nd or a noble gas.", "properties": {"valence offset": {"bar": "missed, with a mean error in a change of 0.92 eV, against a bar of 0.35 and 1.76 for predicting no change", "least_change_taken_as_resolved": "0.95 eV"}, "conduction offset": {"bar": "missed, with a mean error in a change of 0.70 eV, against a bar of 0.35 and 1.42 for predicting no change", "least_change_taken_as_resolved": "0.95 eV"}}}, "no_result": "The band edges of bulk GeSb₄Te₇ couldn't be calculated, so no DFT was run on the interface. The electrons did not reach self-consistency.", "run_times": ["r²SCAN+rVV10 potentials and edges of a bulk crystal in our DFT code, 2 runs (6 to 12 atoms): 4 to 17 s each on 16 vCPUs (AMD EPYC).", "HSE06 band edges of a bulk crystal in our DFT code, 2 runs (6 to 12 atoms): 6 to 36 s each on 16 vCPUs (AMD EPYC).", "structure search with the learned potential PET-MAD and D3 (228 atoms): 1,056 s on 16 vCPUs (AMD EPYC)."]}